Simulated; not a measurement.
{"material": "P2₁3 RhSi(100) on I23 Bi₁₂GeO₂₀(100)", "family": "metals on semiconductors and insulators", "design": {"substrate": "Bi12GeO20", "film": "RhSi", "fit": 1}, "method": "One abrupt interface between two stoichiometric slabs in vacuum, at 0 K, with the film strained to the substrate. Indices are on the axes of each space group's standard setting. Each crystal was relaxed beforehand in r²SCAN+rVV10 in VASP. The learned potential PET-MAD ranked its faces and endings, and with D3 chose the arrangement, and but for magnetic metals and some other magnets set the film's thinning and inner displacements and each slab's far face, which DFT holds as they are. r²SCAN+rVV10 in our DFT code (PAW, 480 eV, dipole correction) relaxed up to 6 Å on each side of the interface, and the same atoms of each slab alone, for up to three pairs of endings. The values are those of the pair with the highest work of separation less the cost of its two cuts, which is the potential's less what the bare slabs gain in DFT. Band edges are those of the unstrained bulk crystals in HSE06, plus any spin–orbit shift, lined up by the atoms' potentials in each slab's middle, and followed to the interface along any field there. The spin–orbit shifts of Bi₁₂GeO₂₀ are HSE06's own, on that build. They're how far the whole zone's edges move, against the mean potential, when the coupling is turned on.", "check_against_measurements": {"summary": "The barriers were compared with published measurements on 249 pairs, whatever face was measured and with a pair's two barriers related by its measured gap, and were 0.45 eV off for electrons and 0.53 for holes (root mean square), with the largest misses on wide gaps. Their differences between two substrates under one metal beat predicting none, though for electrons only narrowly without the gaps of over 5 eV, but those between two metals on one substrate didn't: they were 0.44 eV off against 0.38, though 70% of those measured at 0.2 eV or more had the right sign. The works were compared with those of 62 pairs, mostly from liquid drops on ceramics or glass and then raised by 28% (the median by which the solid metals' calculated surface energies exceed their liquids' measured surface tensions), and were 0.76 J/m² too high on average, most of all on nitrides, SiC and diamond, and their differences were worse than predicting none (1.04 against 0.54 J/m²). The dipole is unchecked. Where two metals' barriers were calculated to differ by 0.65 eV or more, the measured difference was typically a third of that, so a ranking of metals is the calculation's, and may not hold in real contacts. The 25 electron barriers that were calculated at 0.6 eV or less, with 1.5 eV or more for holes, were 0.5 eV too low on average. About a fifth of the library was added after this comparison: most of its magnets, ordered alloys and semimetals, every crystal of over 24 atoms, and those with Pr, Nd or a noble gas. Eleven electron barriers with those metals, seven of them Cr's, were then 0.77 eV off, or 0.43 without Cr on BN, which was 2.2 eV too low. Three more were stopped unfinished.", "properties": {"electron barrier": {"bar": "missed, with an error in a change of substrate of 0.63 eV, against a bar of 0.40 and 1.31 for predicting no change", "least_change_taken_as_resolved": "0.65 eV"}, "hole barrier": {"bar": "missed, with an error in a change of substrate of 0.80 eV, against a bar of 0.40 and 1.71 for predicting no change", "least_change_taken_as_resolved": "0.8 eV"}}, "failed": {"a barrier's change between two metals on one substrate": "an error of 0.44 eV, against a bar of 0.40 and 0.38 for predicting no change", "work of separation": "an error in a change of 1.04 J/m², against a bar of 0.45 and 0.54 for predicting no change"}}, "known_limit": "Against measurements of liquid metals on crystals with a gap, this method's works of separation did worse than predicting no change. They are those of ideal, clean faces, and can be many times the measured ones, above all on diamond, SiC and nitrides.", "warnings": ["Only those faces of Bi₁₂GeO₂₀ that have small cells were tried, so it may have one of lower energy.", "Nothing tests how far the two crystals would react in time, or whether this interface could be grown. Other faces, endings or oxygen contents can give very different values."], "caution": "Some of these results are doubtful; see the notes after them.", "substrate": {"formula": "Bi12GeO20", "space_group": "I23", "lattice_lengths_A": [10.113, 10.113, 10.113], "face": "(100)", "cells_in_the_ending": 1, "outer_planes_before_relaxing": "O₂, Bi₂GeO₄ at 1.0 Å, Bi₂ at 1.2 Å, O₂ at 2.0 Å", "on_the_relaxed_bare_face": "each element's outermost atom lies at a depth of 0.0 Å for O, 0.8 Å for Bi and 0.8 Å for Ge", "hse06_gap_eV": 3.22, "r2scan_rvv10_gap_without_spin_orbit_coupling_eV": 2.82, "spin_orbit_coupling_included": true, "bare_ionisation_energy_eV": 6.68, "bare_electron_affinity_eV": 3.46}, "film": {"formula": "RhSi", "space_group": "P2_13", "lattice_lengths_A": [4.678, 4.678, 4.678], "face": "(100)", "cells_in_the_ending": 1, "outer_planes_before_relaxing": "RhSi, RhSi at 0.9 Å, RhSi at 2.3 Å", "on_the_relaxed_bare_face": "each element's outermost atom lies at a depth of 0.0 Å for Rh and 0.0 Å for Si", "note": "The lattice lengths are the unstrained crystal's, and the bare levels the strained film's.", "bare_work_function_eV": 4.6}, "fit": "5 cells of RhSi(100) on 1 of Bi₁₂GeO₂₀(100), with [02-1] along [001], in 102.3 Å² and 232 atoms; the film is strained by −3.3% and −3.3% in the plane and +5.3% along its normal", "values": {"electron_barrier_eV": 0.96, "hole_barrier_eV": 2.26, "work_of_separation_J_per_m2": 1.25, "shortest_distance_across_A": 1.68, "interface_dipole_eV": 0.18}, "standard_errors": {}, "definitions": {"electron_barrier_eV": "The substrate's conduction edge less the Fermi level.", "hole_barrier_eV": "The Fermi level less the substrate's valence edge.", "work_of_separation_J_per_m2": "The energy to part the interface into two relaxed slabs, with the film still strained.", "shortest_distance_across_A": "The shortest distance between an atom of the substrate and one of the film.", "interface_dipole_eV": "How far joining raises the film's levels against the substrate's, from where a common vacuum level puts them."}, "search": ["the learned potential PET-MAD, with D3's dispersion, relaxed 64 placings of 2 pairs of endings, and has a work of separation of 1.37 J/m² for this one", "Bi₁₂GeO₂₀ ends, before relaxing and in one cell of its face, in O₂, Bi₂GeO₄ at 1.0 Å, Bi₂ at 1.2 Å, O₂ at 2.0 Å", "RhSi ends, before relaxing and in one cell of its face, in RhSi, RhSi at 0.9 Å, RhSi at 2.3 Å", "RhSi is chiral, and the search may have laid it in either hand"], "other_endings": ["in the same DFT with Bi₁₂GeO₂₀ ending in O₂, Bi₄O₂ at 0.5 Å, O₄ at 1.2 Å, Bi₄O₂ at 1.8 Å, which ranks 0.19 J/m² behind: electron barrier 0.71 eV, hole barrier 2.50 eV, dipole +1.46 eV and work of separation 1.06 J/m², with a bare ionisation energy of 5.64 eV for Bi₁₂GeO₂₀ and Si–O nearest across (its joined cell's furthest atom, of O, moved 0.72 Å; less sure, for a rearranged bare slab)"], "bonding": "shortest distance across 1.68 Å (Si–O, the film's atom first); contacts within 1.17 times their covalent radii and 0.7 Å of both atoms' shortest: Si–O 2.9 per nm² at 1.68–1.72 Å, Rh–O 2.0 per nm² at 2.14–2.36 Å, Rh–Ge 1.0 per nm² at 2.41 Å, Rh–Bi 2.9 per nm² at 2.66–3.23 Å", "structure": {"cell_A": [[10.113, 0.0, 0.0], [0.0, 10.113, 0.0], [0.0, 0.0, 44.8]], "symbols": "O O Bi Bi Bi Bi O O O O O O O O Bi Bi Bi Bi O O O O Bi Bi O O Ge O O Bi Bi O O O O Bi Bi Bi Bi O O O O O O O O Bi Bi Bi Bi O O O O Bi Bi O O Ge O O Bi Bi O O O O Bi Bi Bi Bi O O O O O O O O Bi Bi Bi Bi O O O O Bi Bi O O Ge O O Bi Bi O O O O Bi Bi Bi Bi O O O O O O O O Bi Bi Bi Bi O O O O Bi Bi O O Ge O O Bi Bi O O Rh Si Si Rh Rh Si Si Rh Rh Si Si Rh Rh Si Si Rh Rh Si Si Rh Rh Si Si Rh Rh Si Si Rh Rh Si Si Rh Rh Si Si Rh Rh Si Si Rh Rh Si Si Rh Rh Si Si Rh Rh Si Si Rh Rh Si Si Rh Rh Si Si Rh Rh Si Si Rh Rh Si Si Rh Rh Si Si Rh Rh Si Si Rh Rh Si Si Rh Rh Si Si Rh Rh Si Si Rh Rh Si Si Rh Rh Si Si Rh Rh Si Si Rh", "substrate_atoms": 132, "positions_from_the_learned_potential_A": [[3.46, 5.05, 6.6], [6.66, 5.07, 6.6], [3.26, 9.84, 7.1], [6.85, 0.26, 7.1], [5.0, 3.39, 7.06], [5.12, 6.71, 7.06], [2.2, 8.01, 7.42], [7.9, 2.1, 7.42], [9.89, 6.39, 7.56], [0.22, 3.73, 7.56], [4.97, 8.84, 7.75], [5.14, 1.27, 7.75], [6.97, 7.02, 8.31], [3.15, 3.09, 8.3], [9.82, 1.91, 8.37], [0.29, 8.21, 8.37], [8.16, 5.16, 8.11], [1.96, 4.95, 8.1], [7.63, 9.94, 8.97], [2.48, 0.17, 8.97], [4.24, 6.19, 9.07], [5.87, 3.92, 9.07], [3.27, 1.91, 10.1], [6.84, 8.2, 10.1], [1.32, 7.56, 10.14], [8.79, 2.55, 10.14], [5.06, 5.06, 10.16], [8.78, 7.54, 10.39], [1.33, 2.57, 10.39], [6.85, 1.76, 10.41], [3.26, 8.35, 10.4], [3.98, 4.14, 11.19], [6.13, 5.97, 11.2], [7.65, 0.16, 11.63], [2.47, 9.96, 11.63], [8.29, 4.9, 12.01], [1.82, 5.21, 12.01], [9.96, 8.34, 12.07], [0.15, 1.77, 12.07], [7.04, 3.08, 12.22], [3.08, 7.04, 12.22], [4.93, 1.35, 12.74], [5.18, 8.76, 12.74], [9.99, 3.71, 12.8], [0.12, 6.4, 12.8], [1.98, 1.98, 13.32], [8.13, 8.13, 13.32], [4.9, 6.83, 13.47], [5.21, 3.29, 13.47], [3.23, 0.15, 13.53], [6.88, 9.96, 13.53], [2.56, 4.93, 13.95], [7.56, 5.18, 13.95], [9.09, 1.02, 14.27], [1.02, 9.09, 14.27], [8.34, 6.88, 15.15], [1.77, 3.23, 15.15], [6.4, 2.5, 15.17], [3.71, 7.61, 15.17], [0.0, 0.0, 15.3], [3.71, 2.5, 15.42], [6.4, 7.61, 15.42], [1.77, 6.88, 15.45], [8.34, 3.23, 15.45], [9.09, 9.09, 16.32], [1.02, 1.02, 16.32], [2.56, 5.18, 16.65], [7.56, 4.93, 16.65], [3.23, 9.96, 17.07], [6.88, 0.15, 17.07], [4.9, 3.29, 17.12], [5.21, 6.83, 17.12], [1.98, 8.13, 17.28], [8.13, 1.98, 17.28], [9.99, 6.4, 17.8], [0.12, 3.71, 17.8], [4.93, 8.76, 17.85], [5.18, 1.35, 17.85], [7.04, 7.04, 18.37], [3.08, 3.08, 18.37], [9.96, 1.77, 18.53], [0.15, 8.34, 18.53], [8.29, 5.21, 18.58], [1.82, 4.9, 18.58], [7.61, 9.99, 19.01], [2.5, 0.12, 19.01], [4.03, 6.08, 19.33], [6.08, 4.03, 19.33], [3.29, 1.82, 20.2], [6.83, 8.29, 20.2], [1.35, 7.56, 20.23], [8.76, 2.56, 20.23], [5.06, 5.06, 20.35], [8.76, 7.56, 20.48], [1.35, 2.56, 20.48], [6.83, 1.82, 20.51], [3.29, 8.29, 20.51], [4.08, 4.04, 21.43], [6.13, 6.05, 21.35], [7.6, 0.14, 21.73], [2.51, 9.97, 21.73], [8.22, 4.88, 22.06], [1.85, 5.25, 22.05], [9.87, 8.38, 22.16], [0.2, 1.77, 22.18], [7.03, 3.08, 22.34], [3.14, 6.99, 22.25], [5.0, 1.39, 23.06], [5.19, 8.84, 22.89], [9.97, 3.73, 22.88], [0.17, 6.45, 22.87], [2.11, 2.11, 23.28], [8.01, 8.05, 23.32], [4.88, 6.93, 23.74], [5.15, 3.38, 23.65], [3.28, 0.13, 23.71], [6.88, 9.96, 23.7], [2.52, 5.03, 24.04], [7.53, 5.08, 24.08], [9.4, 1.2, 24.38], [0.75, 9.0, 24.53], [8.14, 6.97, 25.27], [1.8, 3.2, 25.09], [6.51, 2.69, 25.63], [3.42, 7.89, 24.92], [10.1, 0.11, 25.58], [3.8, 2.94, 25.52], [6.2, 7.74, 25.52], [1.57, 7.01, 25.14], [8.52, 3.43, 25.28], [8.49, 9.13, 25.93], [1.97, 0.89, 25.85], [9.23, 7.11, 38.19], [6.85, 6.84, 38.2], [8.19, 9.08, 37.5], [7.85, 4.79, 37.29], [10.04, 8.46, 35.84], [8.44, 6.69, 35.87], [0.96, 6.44, 34.98], [7.38, 8.68, 34.89], [9.25, 7.07, 33.46], [6.79, 6.82, 33.4], [8.18, 9.08, 32.54], [7.83, 4.84, 32.48], [10.01, 8.46, 31.08], [8.42, 6.69, 30.98], [0.97, 6.45, 30.15], [7.37, 8.69, 30.07], [9.22, 7.15, 28.68], [6.82, 6.82, 28.5], [8.26, 9.23, 27.6], [7.93, 4.83, 27.67], [1.14, 3.06, 38.19], [8.87, 2.79, 38.2], [0.1, 5.04, 37.5], [9.87, 0.75, 37.29], [1.94, 4.41, 35.84], [0.35, 2.64, 35.87], [2.99, 2.4, 34.98], [9.41, 4.63, 34.89], [1.16, 3.02, 33.46], [8.81, 2.78, 33.4], [0.1, 5.04, 32.55], [9.85, 0.79, 32.5], [1.95, 4.41, 31.07], [0.37, 2.63, 30.99], [3.04, 2.37, 30.04], [9.42, 4.63, 30.12], [1.2, 3.04, 28.67], [8.77, 2.8, 28.53], [0.17, 5.07, 27.88], [9.93, 0.83, 27.87], [5.18, 5.08, 38.19], [2.8, 4.81, 38.2], [4.15, 7.06, 37.5], [3.81, 2.77, 37.29], [5.99, 6.43, 35.84], [4.39, 4.67, 35.87], [7.03, 4.42, 34.98], [3.34, 6.65, 34.89], [5.2, 5.05, 33.46], [2.74, 4.8, 33.4], [4.16, 7.06, 32.55], [3.8, 2.81, 32.48], [5.98, 6.42, 31.04], [4.4, 4.63, 30.94], [7.03, 4.4, 30.1], [3.37, 6.66, 30.1], [5.25, 5.05, 28.6], [2.82, 4.77, 28.48], [4.15, 7.07, 27.79], [3.93, 2.78, 27.63], [7.2, 1.04, 38.19], [4.83, 0.77, 38.2], [6.17, 3.01, 37.5], [5.83, 8.84, 37.29], [8.01, 2.39, 35.84], [6.41, 0.62, 35.87], [9.05, 0.38, 34.98], [5.36, 2.61, 34.89], [7.23, 1.0, 33.46], [4.76, 0.76, 33.4], [6.17, 3.01, 32.54], [5.82, 8.88, 32.48], [7.99, 2.38, 31.06], [6.4, 0.61, 30.94], [9.05, 0.37, 30.14], [5.37, 2.59, 30.06], [7.17, 1.04, 28.6], [4.79, 0.71, 28.36], [6.27, 3.02, 27.29], [5.83, 8.73, 27.57], [3.16, 9.13, 38.19], [0.78, 8.86, 38.2], [2.12, 0.99, 37.5], [1.78, 6.82, 37.29], [3.97, 0.37, 35.84], [2.37, 8.71, 35.87], [5.01, 8.47, 34.98], [1.32, 0.59, 34.89], [3.18, 9.09, 33.46], [0.72, 8.85, 33.4], [2.13, 1.0, 32.55], [1.78, 6.86, 32.49], [3.98, 0.35, 31.06], [2.38, 8.7, 30.99], [5.03, 8.49, 30.02], [1.35, 0.59, 30.16], [3.14, 9.15, 28.64], [0.72, 8.88, 28.49], [2.22, 1.02, 27.5], [1.78, 6.81, 27.77]], "relaxed_positions_A": [[3.46, 5.05, 6.6], [6.66, 5.07, 6.6], [3.26, 9.84, 7.1], [6.85, 0.26, 7.1], [5.0, 3.39, 7.06], [5.12, 6.71, 7.06], [2.2, 8.01, 7.42], [7.9, 2.1, 7.42], [9.89, 6.39, 7.56], [0.22, 3.73, 7.56], [4.97, 8.84, 7.75], [5.14, 1.27, 7.75], [6.97, 7.02, 8.31], [3.15, 3.09, 8.3], [9.82, 1.91, 8.37], [0.29, 8.21, 8.37], [8.16, 5.16, 8.11], [1.96, 4.95, 8.1], [7.63, 9.94, 8.97], [2.48, 0.17, 8.97], [4.24, 6.19, 9.07], [5.87, 3.92, 9.07], [3.27, 1.91, 10.1], [6.84, 8.2, 10.1], [1.32, 7.56, 10.14], [8.79, 2.55, 10.14], [5.06, 5.06, 10.16], [8.78, 7.54, 10.39], [1.33, 2.57, 10.39], [6.85, 1.76, 10.41], [3.26, 8.35, 10.4], [3.98, 4.14, 11.19], [6.13, 5.97, 11.2], [7.65, 0.16, 11.63], [2.47, 9.96, 11.63], [8.29, 4.9, 12.01], [1.82, 5.21, 12.01], [9.96, 8.34, 12.07], [0.15, 1.77, 12.07], [7.04, 3.08, 12.22], [3.08, 7.04, 12.22], [4.93, 1.35, 12.74], [5.18, 8.76, 12.74], [9.99, 3.71, 12.8], [0.12, 6.4, 12.8], [1.98, 1.98, 13.32], [8.13, 8.13, 13.32], [4.9, 6.83, 13.47], [5.21, 3.29, 13.47], [3.23, 0.15, 13.53], [6.88, 9.96, 13.53], [2.56, 4.93, 13.95], [7.56, 5.18, 13.95], [9.09, 1.02, 14.27], [1.02, 9.09, 14.27], [8.34, 6.88, 15.15], [1.77, 3.23, 15.15], [6.4, 2.5, 15.17], [3.71, 7.61, 15.17], [0.0, 0.0, 15.3], [3.71, 2.5, 15.42], [6.4, 7.61, 15.42], [1.77, 6.88, 15.45], [8.34, 3.23, 15.45], [9.09, 9.09, 16.32], [1.02, 1.02, 16.32], [2.56, 5.18, 16.65], [7.56, 4.93, 16.65], [3.23, 9.96, 17.07], [6.88, 0.15, 17.07], [4.9, 3.29, 17.12], [5.21, 6.83, 17.12], [1.98, 8.13, 17.28], [8.13, 1.98, 17.28], [9.99, 6.4, 17.8], [0.12, 3.71, 17.8], [4.93, 8.76, 17.85], [5.18, 1.35, 17.85], [7.04, 7.04, 18.37], [3.08, 3.08, 18.37], [9.96, 1.77, 18.53], [0.15, 8.34, 18.53], [8.29, 5.21, 18.58], [1.82, 4.9, 18.58], [7.61, 9.99, 19.01], [2.5, 0.12, 19.01], [4.03, 6.08, 19.33], [6.08, 4.03, 19.33], [3.29, 1.82, 20.2], [6.83, 8.29, 20.2], [1.35, 7.56, 20.23], [8.76, 2.56, 20.23], [5.06, 5.06, 20.35], [8.76, 7.56, 20.48], [1.35, 2.56, 20.48], [6.83, 1.82, 20.51], [3.29, 8.29, 20.51], [4.06, 4.04, 21.42], [6.14, 6.04, 21.34], [7.59, 0.14, 21.72], [2.52, 9.95, 21.74], [8.22, 4.86, 22.04], [1.86, 5.24, 22.03], [9.89, 8.38, 22.15], [0.19, 1.77, 22.19], [7.03, 3.08, 22.33], [3.15, 6.97, 22.22], [5.01, 1.38, 23.08], [5.19, 8.83, 22.89], [9.98, 3.73, 22.87], [0.22, 6.48, 22.9], [2.11, 2.09, 23.27], [8.02, 8.05, 23.29], [4.89, 6.91, 23.71], [5.13, 3.37, 23.67], [3.29, 0.11, 23.71], [6.88, 9.96, 23.69], [2.53, 5.0, 24.02], [7.53, 5.1, 24.04], [9.45, 1.16, 24.36], [0.77, 8.95, 24.54], [8.15, 6.98, 25.22], [1.79, 3.17, 25.07], [6.46, 2.71, 25.63], [3.43, 7.84, 24.91], [10.13, 0.09, 25.59], [3.79, 2.95, 25.51], [6.21, 7.71, 25.47], [1.57, 6.98, 25.12], [8.47, 3.46, 25.26], [8.5, 9.1, 25.93], [1.99, 0.9, 25.86], [9.2, 7.1, 38.23], [6.82, 6.83, 38.23], [8.17, 9.07, 37.53], [7.83, 4.79, 37.33], [10.01, 8.45, 35.87], [8.41, 6.68, 35.9], [0.94, 6.44, 35.01], [7.36, 8.67, 34.92], [9.22, 7.06, 33.5], [6.76, 6.82, 33.44], [8.15, 9.08, 32.57], [7.81, 4.83, 32.52], [9.99, 8.48, 31.1], [8.41, 6.69, 30.98], [0.96, 6.45, 30.17], [7.38, 8.69, 30.06], [9.25, 7.14, 28.69], [6.85, 6.81, 28.53], [8.25, 9.25, 27.6], [7.98, 4.84, 27.63], [1.11, 3.05, 38.23], [8.85, 2.78, 38.23], [0.08, 5.03, 37.53], [9.85, 0.74, 37.33], [1.92, 4.4, 35.87], [0.32, 2.64, 35.9], [2.96, 2.39, 35.01], [9.38, 4.62, 34.92], [1.13, 3.02, 33.5], [8.79, 2.77, 33.44], [0.08, 5.03, 32.57], [9.82, 0.78, 32.52], [1.94, 4.42, 31.08], [0.36, 2.62, 31.0], [3.04, 2.38, 30.07], [9.42, 4.62, 30.13], [1.21, 3.03, 28.7], [8.76, 2.81, 28.52], [0.2, 5.07, 27.88], [9.91, 0.85, 27.87], [5.16, 5.08, 38.23], [2.78, 4.81, 38.23], [4.12, 7.05, 37.53], [3.78, 2.76, 37.33], [5.97, 6.43, 35.87], [4.37, 4.66, 35.9], [7.01, 4.41, 35.01], [3.31, 6.65, 34.92], [5.18, 5.04, 33.5], [2.72, 4.79, 33.44], [4.13, 7.06, 32.56], [3.77, 2.79, 32.51], [5.98, 6.44, 31.05], [4.4, 4.63, 30.97], [7.04, 4.41, 30.1], [3.36, 6.65, 30.12], [5.27, 5.06, 28.61], [2.84, 4.74, 28.49], [4.17, 7.07, 27.8], [3.93, 2.76, 27.64], [7.18, 1.03, 38.23], [4.8, 0.76, 38.23], [6.14, 3.01, 37.53], [5.8, 8.83, 37.33], [7.99, 2.38, 35.87], [6.39, 0.61, 35.9], [9.03, 0.37, 35.01], [5.34, 2.6, 34.92], [7.2, 0.99, 33.5], [4.74, 0.75, 33.44], [6.13, 3.01, 32.56], [5.79, 8.87, 32.51], [7.97, 2.4, 31.08], [6.4, 0.61, 30.96], [9.04, 0.39, 30.13], [5.36, 2.61, 30.07], [7.16, 1.05, 28.61], [4.8, 0.69, 28.4], [6.27, 3.07, 27.3], [5.85, 8.71, 27.58], [3.13, 9.12, 38.23], [0.76, 8.85, 38.23], [2.1, 0.98, 37.53], [1.76, 6.81, 37.33], [3.94, 0.36, 35.87], [2.34, 8.7, 35.9], [4.98, 8.46, 35.01], [1.29, 0.58, 34.92], [3.16, 9.08, 33.5], [0.69, 8.84, 33.44], [2.09, 0.98, 32.56], [1.74, 6.85, 32.52], [3.96, 0.37, 31.07], [2.37, 8.7, 31.0], [5.02, 8.47, 30.06], [1.35, 0.57, 30.14], [3.16, 9.12, 28.66], [0.74, 8.88, 28.41], [2.21, 1.02, 27.53], [1.81, 6.8, 27.77]], "largest_force_eV_per_A": 0.042}, "notes_on_the_results": {"warnings": ["The comparison with measurements had no search of the whole zone, and took every spin–orbit shift from r²SCAN, so it doesn't test how the edges of Bi₁₂GeO₂₀ are found here."]}, "run_times": ["structure search with the learned potential PET-MAD and D3 (232 atoms): 966 s on 16 vCPUs (AMD EPYC).", "r²SCAN+rVV10 potentials and edges of a bulk crystal in our DFT code (33 atoms): 10 s on 16 vCPUs (AMD EPYC).", "HSE06 band edges of a bulk crystal in our DFT code (33 atoms): 19 s on 60 vCPUs (AMD EPYC).", "r²SCAN+rVV10 relaxation of a slab in our DFT code, 5 runs (100 to 232 atoms): 106 to 1,771 s each on 16 vCPUs (AMD EPYC, Intel Xeon).", "r²SCAN+rVV10 single point of a slab in our DFT code, 2 runs (232 atoms): 462 to 555 s each on 60 vCPUs (Intel Xeon).", "r²SCAN+rVV10 single point of a slab in our DFT code, 3 runs (100 to 132 atoms): 87 to 420 s each on 16 vCPUs (AMD EPYC, Intel Xeon).", "HSE06 band edges of Bi₁₂GeO₂₀, at listed points and over the zone, in our DFT code (33 atoms): 41 s on 16 vCPUs (AMD EPYC).", "HSE06 band edges of Bi₁₂GeO₂₀ over the zone, without and with spin–orbit coupling, each started from r²SCAN, in our DFT code (33 atoms): 782 s on 16 vCPUs (Intel Xeon)."]}